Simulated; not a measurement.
{"formula": "CeScS3", "space_group": "Cmcm", "property": "Bader charges", "method": {"name": "r²SCAN, with Bader's analysis of the density", "program": "our DFT code", "known_error": "In our tests on over 100 crystals, our DFT code's and VASP's mean charges of an element differed by 0.01 e in the median, and by about 0.3 e at most, in perchlorates, where our DFT code's match a calculation with all the electrons."}, "notes": ["A Bader charge is not an oxidation state: in a salt it's usually smaller, and in an alloy it also counts how the atoms share the space.", "Our own script averages the atoms' charges, and gives any maximum of the density on a bond between two like atoms of a non-metal or metalloid to those atoms.", "Electrons between the atoms, as in an electride, count as an atom's unless the density has a maximum there.", "The remaining notes are on the crystal's structure and ground state.", "r²SCAN leaves the 4f electron of trivalent Ce at the Fermi level, which can make an insulator a metal. A partly filled 4f shell has several states in r²SCAN, and a calculation can end in one that is up to 0.1 eV per atom above the lowest.", "r²SCAN can give a metal moments that are too large, or that the real one lacks, and can choose the wrong order."], "caution": "The crystal's structure or ground state is in some doubt; see the notes after the results.", "structure": {"cell": {"a": 3.828, "b": 12.257, "c": 9.312}, "sites": [["Ce", "4c", 0, 0.2541, 0.25], ["Sc", "4a", 0, 0, 0], ["S", "4c", 0, 0.9225, 0.25], ["S", "8f", 0, 0.3616, 0.5589]], "relaxed_in": "r²SCAN", "starting_structure": "a guess, made by putting other elements into another crystal's structure, and relaxing or resizing it with learned potentials"}, "values": {"mean_charges_e": {"Ce": 1.9, "Sc": 1.87, "S": -1.26}, "mean_basin_volumes_Å3": {"Ce": 19.5, "Sc": 10.1, "S": 26.6}}, "ground_state": {"method": "r²SCAN", "program": "our DFT code", "energy_above_hull_meV_per_atom": 0, "magnetic_order": "ferromagnetic", "kind_of_order_is_decided_in_this_method": false}, "notes_on_the_results": {"notes": ["The remaining notes are on the crystal's structure and ground state.", "The magnetic order is undecided, since the lowest states are too close to rank with confidence.", "The ground state's bands, in r²SCAN, touch or overlap only slightly, and that functional can close a real gap."]}, "run_times": {"this_property": ["Our DFT code, r²SCAN single point with Bader charges, with its SCF unconverged (40 atoms, 160 k-points, spin-polarised): 58 min on 16 vCPUs (Intel Xeon).", "Our DFT code, r²SCAN single point with Bader charges (40 atoms, 160 k-points, spin-polarised): 98 min on 32 vCPUs (Intel Xeon).", "Together these used 68 vCPU-hours."]}}